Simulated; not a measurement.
{"formula": "Ag2Pd(SO4)2", "space_group": "P-1", "property": "infrared spectrum", "method": {"name": "r²SCAN, from the harmonic vibrations at Γ and the Born charges", "program": "dft", "known_error": "In our tests of r²SCAN on 200 measured infrared and Raman lines of 41 crystals, half of the frequencies were within 1.6% and nine in ten within 7%, soft ones worst, but no intensity was compared with a measurement."}, "notes": ["By symmetry, the optical modes are 18Ag, seen in Raman spectra alone; and 18Au, seen in infrared spectra alone.", "Only a few kinds of bond are examined in naming a mode's motion, so it may also stretch others.", "The lines are at their harmonic, transverse frequencies. Stability away from Γ wasn't calculated. Intensities are areas, averaged over directions and for a mole of the formula as it's written. A relative one has the largest as 100, and is null where symmetry forbids the line. Only the main shares of the kinetic energy are given.", "The remaining notes are on the crystal's structure and ground state.", "r²SCAN puts Cu's and Ag's filled d levels too high, so such a compound's gap is typically 0.8 to 1.5 eV too narrow, and can close."], "values": {"infrared_active_lines": 18, "strongest_line_cm-1": 908, "its_intensity_km_per_mol": 2481, "total_intensity_km_per_mol": 7396, "highest_polar_longitudinal_frequency_cm-1": 1237, "lines": [{"frequency_cm-1": 46, "symmetry": "Ag", "relative_intensity": null, "raman_active": true, "kinetic_energy": "Ag 96%"}, {"frequency_cm-1": 62, "symmetry": "Ag", "relative_intensity": null, "raman_active": true, "kinetic_energy": "Ag 88%"}, {"frequency_cm-1": 66, "symmetry": "Au", "relative_intensity": 1, "raman_active": false, "kinetic_energy": "Ag 56%, Pd 21%, O 16%"}, {"frequency_cm-1": 69, "symmetry": "Ag", "relative_intensity": null, "raman_active": true, "kinetic_energy": "Ag 62%, O 26%"}, {"frequency_cm-1": 84, "symmetry": "Au", "relative_intensity": 0, "raman_active": false, "kinetic_energy": "O 38%, Ag 34%, Pd 22%"}, {"frequency_cm-1": 106, "symmetry": "Au", "relative_intensity": 2, "raman_active": false, "kinetic_energy": "Ag 52%, Pd 28%, O 16%"}, {"frequency_cm-1": 108, "symmetry": "Ag", "relative_intensity": null, "raman_active": true, "kinetic_energy": "O 88%", "motion": "turns SO₄ groups"}, {"frequency_cm-1": 130, "symmetry": "Ag", "relative_intensity": null, "raman_active": true, "kinetic_energy": "O 52%, Ag 36%"}, {"frequency_cm-1": 139, "symmetry": "Au", "relative_intensity": 3, "raman_active": false, "kinetic_energy": "O 45%, Ag 24%, Pd 19%"}, {"frequency_cm-1": 155, "symmetry": "Ag", "relative_intensity": null, "raman_active": true, "kinetic_energy": "O 85%"}, {"frequency_cm-1": 157, "symmetry": "Au", "relative_intensity": 0, "raman_active": false, "kinetic_energy": "O 79%, Pd 20%", "motion": "turns SO₄ groups"}, {"frequency_cm-1": 184, "symmetry": "Ag", "relative_intensity": null, "raman_active": true, "kinetic_energy": "O 71%, S 22%", "motion": "shifts SO₄ groups"}, {"frequency_cm-1": 191, "symmetry": "Au", "relative_intensity": 3, "raman_active": false, "kinetic_energy": "O 74%, Pd 20%", "motion": "turns SO₄ groups"}, {"frequency_cm-1": 218, "symmetry": "Au", "relative_intensity": 2, "raman_active": false, "kinetic_energy": "O 68%, Pd 22%"}, {"frequency_cm-1": 239, "symmetry": "Ag", "relative_intensity": null, "raman_active": true, "kinetic_energy": "O 79%, S 18%"}, {"frequency_cm-1": 297, "symmetry": "Au", "relative_intensity": 11, "raman_active": false, "kinetic_energy": "O 47%, Pd 42%"}, {"frequency_cm-1": 310, "symmetry": "Ag", "relative_intensity": null, "raman_active": true, "kinetic_energy": "O 84%, S 15%", "motion": "turns SO₄ groups"}, {"frequency_cm-1": 369, "symmetry": "Au", "relative_intensity": 2, "raman_active": false, "kinetic_energy": "O 52%, Pd 34%"}, {"frequency_cm-1": 394, "symmetry": "Ag", "relative_intensity": null, "raman_active": true, "kinetic_energy": "O 99%", "motion": "bends SO₄ groups"}, {"frequency_cm-1": 398, "symmetry": "Au", "relative_intensity": 0, "raman_active": false, "kinetic_energy": "O 98%", "motion": "bends SO₄ groups"}, {"frequency_cm-1": 507, "symmetry": "Ag", "relative_intensity": null, "raman_active": true, "kinetic_energy": "O 96%", "motion": "bends SO₄ groups"}, {"frequency_cm-1": 528, "symmetry": "Au", "relative_intensity": 5, "raman_active": false, "kinetic_energy": "O 87%", "motion": "bends SO₄ groups"}, {"frequency_cm-1": 564, "symmetry": "Ag", "relative_intensity": null, "raman_active": true, "kinetic_energy": "O 74%, S 26%", "motion": "bends SO₄ groups"}, {"frequency_cm-1": 569, "symmetry": "Au", "relative_intensity": 5, "raman_active": false, "kinetic_energy": "O 71%, S 27%", "motion": "bends SO₄ groups"}, {"frequency_cm-1": 626, "symmetry": "Ag", "relative_intensity": null, "raman_active": true, "kinetic_energy": "O 82%, S 18%", "motion": "bends SO₄ groups"}, {"frequency_cm-1": 634, "symmetry": "Au", "relative_intensity": 5, "raman_active": false, "kinetic_energy": "O 82%, S 15%", "motion": "bends SO₄ groups"}, {"frequency_cm-1": 638, "symmetry": "Ag", "relative_intensity": null, "raman_active": true, "kinetic_energy": "O 80%, S 20%", "motion": "bends SO₄ groups"}, {"frequency_cm-1": 654, "symmetry": "Au", "relative_intensity": 13, "raman_active": false, "kinetic_energy": "O 79%, S 18%", "motion": "bends SO₄ groups"}, {"frequency_cm-1": 908, "symmetry": "Au", "relative_intensity": 100, "raman_active": false, "kinetic_energy": "O 65%, S 35%", "motion": "stretches S–O antisymmetrically"}, {"frequency_cm-1": 930, "symmetry": "Au", "relative_intensity": 34, "raman_active": false, "kinetic_energy": "O 87%", "motion": "stretches S–O"}, {"frequency_cm-1": 931, "symmetry": "Ag", "relative_intensity": null, "raman_active": true, "kinetic_energy": "O 70%, S 30%", "motion": "stretches S–O antisymmetrically"}, {"frequency_cm-1": 945, "symmetry": "Ag", "relative_intensity": null, "raman_active": true, "kinetic_energy": "O 85%, S 15%", "motion": "stretches S–O"}, {"frequency_cm-1": 1083, "symmetry": "Au", "relative_intensity": 55, "raman_active": false, "kinetic_energy": "O 66%, S 34%", "motion": "stretches S–O antisymmetrically"}, {"frequency_cm-1": 1124, "symmetry": "Ag", "relative_intensity": null, "raman_active": true, "kinetic_energy": "O 62%, S 38%", "motion": "stretches S–O antisymmetrically"}, {"frequency_cm-1": 1187, "symmetry": "Ag", "relative_intensity": null, "raman_active": true, "kinetic_energy": "O 55%, S 45%", "motion": "stretches S–O antisymmetrically"}, {"frequency_cm-1": 1191, "symmetry": "Au", "relative_intensity": 55, "raman_active": false, "kinetic_energy": "O 55%, S 45%", "motion": "stretches S–O antisymmetrically"}]}, "structure": {"cell": {"a": 4.804, "b": 6.23, "c": 6.906, "alpha": 75.17, "beta": 83.06, "gamma": 67.78}, "sites": [["Ag", "2i", 0.3355, 0.2907, 0.2975], ["Pd", "1a", 0, 0, 0], ["S", "2i", 0.3825, 0.3004, 0.7842], ["O", "2i", 0.2175, 0.549, 0.6911], ["O", "2i", 0.2296, 0.2196, 0.9794], ["O", "2i", 0.32, 0.7069, 0.1554], ["O", "2i", 0.4257, 0.1389, 0.653]], "relaxed_in": "r²SCAN", "starting_structure": "a guess, made by putting other elements into another crystal's structure, and relaxing or resizing it with learned potentials"}, "ground_state": {"method": "r²SCAN", "program": "dft", "energy_above_hull_meV_per_atom": 0, "magnetic_order": "none"}, "notes_on_the_results": {"notes": ["The Born charges, as means over directions and each element's atoms, are 1.40 for Ag, 1.78 for Pd, 3.74 for S and −1.51 for O. A line's dipole needn't follow from the mean Born charges, since their principal values run from 0.36 to 2.75 for Pd, from 3.05 to 4.65 for S and from −3.08 to −0.60 for O."]}, "run_times": {"this_property": ["r²SCAN DFPT Γ-point phonons, permittivity and Born charges with their ground state (13 atoms, 80 k-points, further k-points of its own for the field's response): 45 s on 16 vCPUs (AMD EPYC)."]}}